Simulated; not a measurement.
{"formula": "Na4AgTeO6", "space_group": "C2/c", "property": "a calculation that gave no result", "of": {"calculation": "magnetocrystalline anisotropy", "settings": {"functional": "r2SCAN", "self-consistent": false}}, "method": {"name": "magnetocrystalline anisotropy, for the crystal as relaxed in r²SCAN", "program": "dft"}, "notes": ["The remaining notes are on the crystal's structure and ground state.", "r²SCAN can choose the wrong magnetic order, or give one to a crystal that really has none."], "caution": "The crystal's structure or ground state is in some doubt; see the notes after the results.", "structure": {"cell": {"a": 5.664, "b": 10.002, "c": 10.751, "beta": 102.92}, "sites": [["Na", "4e", 0, 0.2331, 0.25], ["Na", "4e", 0, 0.5731, 0.25], ["Na", "8f", 0.2458, 0.4157, 0.4987], ["Ag", "4c", 0.25, 0.25, 0], ["Te", "4e", 0, 0.9075, 0.25], ["O", "8f", 0.0912, 0.2344, 0.6392], ["O", "8f", 0.1062, 0.0398, 0.1489], ["O", "8f", 0.1744, 0.3975, 0.1351]], "relaxed_in": "r²SCAN", "starting_structure": "a guess, made by putting other elements into another crystal's structure, and relaxing or resizing it with learned potentials"}, "ground_state": {"method": "r²SCAN", "program": "dft", "energy_above_hull_meV_per_atom": 0, "magnetic_order": "ferromagnetic", "kind_of_order_is_decided_in_this_method": false}, "notes_on_the_results": {"notes": ["The anisotropy is not settled, since spin–orbit coupling cants the spins or mixes the levels too strongly for second variation to hold. Second variation gives K = 0.246 MJ/m³, which isn't given as a value. Spin–orbit coupling is added to the collinear state by second variation. In r²SCAN the spin moments within atomic spheres are Ag 0.41, O1 0.13, O3 0.15 μB. The net spin moment gives μ₀M = 0.08 T. Without spin–orbit coupling, and on a rough k-mesh, the gap is about 0.7 eV. The finest k-mesh has 432 points, with 164 empty bands and a smearing of 0.05 eV.", "The remaining notes are on the crystal's structure and ground state.", "The magnetic order is undecided, since the lowest states are too close to rank with confidence.", "The gap depends on the order: in r²SCAN and on the same k-points, another state, with opposed spins and no net moment, has a gap that is 0.05 eV wider.", "Without a U, the gap in r²SCAN of a compound with moments on an open d shell can be several times too narrow."]}, "run_times": {"this_calculation": ["r²SCAN single point with force-theorem magnetic anisotropy, 2 runs (24 atoms, 54 k-points, spin-polarised): 81 s and 4.6 min (432-point k-mesh for the non-self-consistent bands) on 16 vCPUs (Intel Xeon).", "pymatgen, Ewald sums of magnetic dipoles: 2 s on 4 vCPUs (AMD EPYC).", "Together these used 95 vCPU-minutes."]}}